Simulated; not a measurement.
{"property": "nucleation of a metal on a surface: a small cluster, flat against heaped", "metal": "Bi", "atoms": 5, "substrate": "Si(100)-(2×1), with one H on each dimer atom", "series": ["Bi clusters on Si(100)-(2×1), with one H on each dimer atom, by the number of atoms", "Clusters of 5 atoms on Si(100)-(2×1), with one H on each dimer atom, by the metal", "Clusters of 5 Bi atoms, by the substrate"], "slab": "The slab was cut from the bulk crystal, with 7 atomic layers and an H-capped back. The lowest 2 layers and their H are held. Its cell has 80 atoms. This is the flat monohydride, whereas a wafer that was last cleaned in HF is rougher and richer in H.", "method": "Plane-wave PAW DFT, with a dipole correction, a 2×2 k-mesh shifted off Γ and 0.03 eV of Gaussian smearing, from which the energies are extrapolated to none. r²SCAN+rVV10 (cutoff 510 eV) chose the structures. PBEsol (510 eV) and rev-vdW-DF2 (510 eV) relaxed those again wherever they give a value, with no wider search. All are on r²SCAN+rVV10's lattice. In the DFT code each final energy had a search for lower electronic states with collinear spins, which doesn't try every magnetic order. There is no spin–orbit, zero-point or thermal term, and no vibrations were calculated. The free atom is in each method's lowest state, which needn't be the real atom's.", "search": "The learned potentials PET-MAD-S v1.6.0 and PET-OMat-S v1.0.0 (with D3) and a third one relaxed 542 random, grown and altered starts, and any that split or came within 4.3 Å of its periodic image was dropped. r²SCAN+rVV10 at 450 eV on a 1×1 k-mesh shifted off Γ began to relax 19 of their low structures, and went on with 8, of which 4 had the full settings. A potential also chose some of the relaxations' steps, but every structure here ends on DFT's own forces (at most 0.06 eV/Å, or 0.08 in the other relaxed methods).", "definitions": "A cluster is heaped if an atom sits on top of others, or stands over 1.2 Å above one and clearly further from the slab, so an upright one counts. Any other is called flat, and can be tilted, puckered or even three-dimensional. Either may be a saddle. One under which a bond of the slab has parted counts apart, as reacted. Reactions, alloying and defects weren't searched for. But for their difference, the energies are of the lower of flat and heaped, and a positive binding is a gain.", "known_errors": "This method missed our own marks against measurements. In r²SCAN+rVV10, dimers' binding on metals had a median error of 47% (0.09 eV; always guessing the measured median gives 34%), too strong in 6 of 14, with the right sign in 10 of 11 changes over 0.1 eV. Lone atoms' binding, nearly all on metals, had a median error of 26% (0.53 eV; always guessing the measured median gives 15%), too strong in 21 of 26, with the right sign in 48 of 62 changes over 0.1 eV. Whether the flat cluster of six is the lower gave the observed wetting in 50 of 59 pairs, and wrongly said 'wets' in 9 and 'does not wet' in 0, while guessing that metals alone are wetted gets 50. No nitride, silica or passivated face was among these. A search of twice the effort from another seed, on 25 random pairs of this sort, ended over 0.1 eV lower for 8 of 129 structures and as much higher for 1 (by at most 1.2 eV, or 11% of that one's binding against free atoms). It found 6 forms that the first hadn't, and missed 3. With a denser mesh (and a metal one layer thicker) or a wider sheet, the binding per atom of 12 clusters of four against free atoms moved by at most 0.09 eV (2%). Heaped less flat moved by at most 0.11 eV (10% of its mean size), but for one case whose new search missed the lowest heap, by 2.0 eV.", "doubts": ["Some of these results are doubtful; see the notes after them."], "note": "Its flat form's atoms differ in height by 2.1 Å, so that form isn't a level layer.", "energies_eV": {"heaped less flat, for the whole cluster (positive if flat is lower)": {"r²SCAN+rVV10": -1.07, "PBEsol": -1.07, "rev-vdW-DF2": -0.96}, "binding per atom, against lone adatoms": {"r²SCAN+rVV10": 1.71, "PBEsol": 1.9, "rev-vdW-DF2": 1.94}, "binding of the last atom, against a lone adatom": {"r²SCAN+rVV10": 1.3, "PBEsol": 1.42, "rev-vdW-DF2": 1.46}, "binding per atom, against free atoms": {"r²SCAN+rVV10": 1.97, "PBEsol": 2.33, "rev-vdW-DF2": 2.24}, "binding against two clusters, of 3 and 2 atoms": {"r²SCAN+rVV10": 2.43, "PBEsol": 2.38, "rev-vdW-DF2": 2.24}}, "agreement_on_the_sign": {"heaped less flat, for the whole cluster (positive if flat is lower)": "all 3 methods agree", "binding per atom, against lone adatoms": "all 3 methods agree"}, "structures_in_r²SCAN+rVV10": {"surface_cell_ang": [[10.87, 0.0], [0.0, 10.87]], "flat": {"shape": "three-dimensional", "raised_atoms": 0, "distances_between_neighbours_ang": [2.85, 2.89, 2.99, 3.01, 3.07, 3.16, 3.23], "each_atom's_nearest_in_the_slab_ang": ["H 3.02, H 3.09, H 3.24, H 3.29", "H 3.39", "H 3.39", "H 3.06", "H 3.35"], "heights_over_the_clean_slab's_highest_atom_but_H_ang": [2.64, 4.44, 4.7, 4.41, 4.25], "largest_move_of_a_slab_atom_but_H_ang": 0.02, "bader_charge_e": 0.11, "atoms'_Hirshfeld_moments_muB": [0.0, -0.1, -0.1, 0.5, 0.7], "moment_of_the_cell_muB": 1.0, "highest_filled_and_lowest_empty_level_on_the_mesh_from_the_vacuum_eV": [-4.39, -3.58], "binding_within_the_cluster_lifted_off_and_frozen_eV": 8.17, "binding_of_that_frozen_cluster_to_the_slab_eV": 0.62, "distance_to_its_periodic_image_ang": 6.4, "atoms_from_its_middle_ang": ["Bi -0.49 -0.22 -1.45", "Bi 0.90 1.97 0.35", "Bi 1.90 -0.92 0.61", "Bi -0.34 -2.65 0.32", "Bi -1.98 1.81 0.16"], "nearest_slab_atoms_ang": ["H -3.23 -0.21 -2.69", "H -0.21 -3.20 -2.69", "H -0.43 2.60 -2.70", "H 2.56 -0.44 -2.68"]}, "heaped": {"shape": "three-dimensional", "raised_atoms": 2, "distances_between_neighbours_ang": [2.95, 2.99, 3.0, 3.03, 3.03, 3.03, 3.03], "each_atom's_nearest_in_the_slab_ang": ["H 2.88, H 3.01", "H 3.87", "H 3.08, H 3.15, H 3.16, H 3.21", "H 3.78", "H 3.07, H 3.10"], "heights_over_the_clean_slab's_highest_atom_but_H_ang": [2.91, 5.05, 2.47, 5.13, 3.64], "largest_move_of_a_slab_atom_but_H_ang": 0.08, "bader_charge_e": 0.15, "atoms'_Hirshfeld_moments_muB": [0.1, 0.1, -0.1, -0.1, 0.8], "moment_of_the_cell_muB": 1.0, "highest_filled_and_lowest_empty_level_on_the_mesh_from_the_vacuum_eV": [-4.52, -3.48], "binding_within_the_cluster_lifted_off_and_frozen_eV": 9.17, "binding_of_that_frozen_cluster_to_the_slab_eV": 0.69, "distance_to_its_periodic_image_ang": 6.7, "atoms_from_its_middle_ang": ["Bi -1.79 -0.67 -0.93", "Bi -1.18 1.27 1.21", "Bi 0.41 1.37 -1.37", "Bi 0.09 -1.49 1.29", "Bi 2.47 -0.47 -0.20"], "nearest_slab_atoms_ang": ["H -2.46 1.70 -2.42", "H 0.64 -1.59 -2.44", "H 3.39 1.42 -2.44", "H 0.37 4.39 -2.44"]}}, "lone_adatom": {"binding_against_the_free_atom_eV": {"r²SCAN+rVV10": 0.26, "PBEsol": 0.43, "rev-vdW-DF2": 0.3}, "in_r²SCAN+rVV10": {"each_atom's_nearest_in_the_slab_ang": ["H 3.09, H 3.09, H 3.09, H 3.09"], "heights_over_the_clean_slab's_highest_atom_but_H_ang": [2.41], "largest_move_of_a_slab_atom_but_H_ang": 0.03, "bader_charge_e": 0.08, "atoms'_Hirshfeld_moments_muB": [2.5], "moment_of_the_cell_muB": 3.0, "highest_filled_and_lowest_empty_level_on_the_mesh_from_the_vacuum_eV": [-5.19, -3.57]}}, "free_atom's_unpaired_electrons": {"r²SCAN+rVV10": 3.0, "PBEsol": 3.0, "rev-vdW-DF2": 3.0, "HSE06+D3(BJ)": 3.0}, "clean_slab_in_r²SCAN+rVV10": {"band_edges_from_the_vacuum_on_a_2x2_mesh_through_Gamma_eV": [-5.19, -3.77]}, "other_runs": "Those of the lone adatom, the clean slab and the other references are in this pair's record of two atoms, and each smaller cluster's in its own.", "notes_on_the_results": {"doubts": ["With 1 and 3 Bi a reacted structure lies lower in r²SCAN+rVV10, so the intact ones that the energies use are only metastable."]}, "run_times": ["relaxations with a learned potential, and not DFT, 5 runs (85 atoms): 1 to 25 s each on one shared H100.", "search for a cluster's structures on the learned potential PET-MAD-S v1.6.0 (85 atoms): 465 s on 8 vCPUs (AMD EPYC).", "search for a cluster's structures on the learned potential PET-OMat-S v1.0.0 (85 atoms): 852 s on 8 vCPUs (AMD EPYC).", "r²SCAN+rVV10 points of a first look at a cluster, in the DFT code, 8 runs (85 atoms): 54 to 160 s each on 8 vCPUs (AMD EPYC, AMD EPYC 9755, Intel Xeon).", "r²SCAN+rVV10 points of a first look at a cluster (first steps chosen on PET-MAD-S v1.6.0, corrected to them), in the DFT code, 5 runs (85 atoms): 75 to 206 s each on 8 vCPUs (AMD EPYC, AMD EPYC 9755, Intel Xeon).", "r²SCAN+rVV10 points of a first look at a cluster (first steps chosen on PET-OMat-S v1.0.0, corrected to them), in the DFT code, 6 runs (85 atoms): 66 to 122 s each on 8 vCPUs (AMD EPYC, AMD EPYC 9755).", "r²SCAN+rVV10 points that relax a cluster, in the DFT code, 4 runs (85 atoms): 36 to 122 s each on 8 vCPUs (AMD EPYC, Intel Xeon).", "r²SCAN+rVV10 points that relax a cluster (first steps chosen on PET-MAD-S v1.6.0, corrected to them), in the DFT code (85 atoms): 177 s on 8 vCPUs (AMD EPYC 9755).", "r²SCAN+rVV10 points that relax a cluster (first steps chosen on PET-OMat-S v1.0.0, corrected to them), in the DFT code, 2 runs (85 atoms): 132 to 232 s each on 8 vCPUs (AMD EPYC, Intel Xeon).", "r²SCAN+rVV10 points that relax a cluster, with the search for lower states, in the DFT code, 4 runs (85 atoms): 306 to 691 s each on 16 vCPUs (AMD EPYC 9755, Intel Xeon).", "PBEsol points that relax a cluster, with the search for lower states, in the DFT code, 2 runs (85 atoms): 115 to 174 s each on 16 vCPUs (AMD EPYC, Intel Xeon).", "rev-vdW-DF2 points that relax a cluster, with the search for lower states, in the DFT code, 2 runs (85 atoms): 133 to 227 s each on 16 vCPUs (Intel Xeon).", "r²SCAN+rVV10 single points of a cluster lifted off its slab, with the search for lower states, in the DFT code, 2 runs (5 atoms): 94 to 112 s each on 8 vCPUs (AMD EPYC 9755)."]}